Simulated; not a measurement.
{"formula": "MgZr2Ir3", "space_group": "P4/mmm", "property": "orbital make-up of the electronic states", "method": {"name": "r²SCAN, with Löwdin's projections of the states", "program": "our DFT code", "known_error": "In our tests on 61 crystals, our DFT code and VASP agreed within 0.05 eV on a centre and 1 point on a share nine times in ten, but another choice of orbitals often changes a share by 10 to 60% of itself, and typically moves a centre by 0.1 eV, or by 0.3 for an early metal's d and 0.7 for a metal's p."}, "notes": ["Our DFT code projects the states on free atoms' orbitals, made orthogonal by Löwdin's method, and our own script averages over energy, so counts and shares are approximate.", "A shell's centre is the mean energy of the middle 80% of its filled states, over all its element's atoms, and its marks are the means around their 10% and 90% points. Its count includes its share of the bonds, so a formally empty shell has one too.", "Energies are from the Fermi level, and states are counted down to −12 eV, or −17 for Zr 4d. A shell may have gaps between its marks, so its centre is a mean and needn't be a level. Weight in a distant band can pull a mark far out, and the centre too.", "Densities of states are of both spins, and are converged to about 5%, except beside narrow peaks and in dips. Those at the Fermi level are averaged over about 0.1 eV, so beside a steep edge they take in its tail.", "The rest of the states lies in shells that aren't named, such as most elements' outer s, or in no orbital, as between the atoms. Most metals' empty p shells aren't projected on, so their neighbours' counts and shares take in part of that weight.", "These states are calculated without spin–orbit coupling, which would split Ir 5d."], "caution": "The crystal's structure or ground state is in some doubt; see the notes after the results.", "structure": {"cell": {"a": 3.16, "c": 10.171}, "sites": [["Mg", "1a", 0, 0, 0], ["Zr", "2g", 0, 0, 0.3216], ["Ir", "1d", 0.5, 0.5, 0.5], ["Ir", "2h", 0.5, 0.5, 0.162]], "relaxed_in": "r²SCAN", "starting_structure": "a guess, made by putting other elements into a known structure and scaling its cell"}, "values": {"filled_shells": {"Zr 4d": {"electrons_per_atom": 3.0, "centre_eV": -3.55, "lower_mark_eV": -5.5, "upper_mark_eV": -1.1}, "Ir 5d": {"electrons_per_atom": 8.1, "centre_eV": -3.23, "lower_mark_eV": -4.9, "upper_mark_eV": -1.7}}, "states_at_the_fermi_level_per_eV_per_atom": 0.52, "mean_states_per_eV_per_atom_in_ranges_from_the_fermi_level": {"−1.5 to 0 eV": 0.35, "−0.3 to 0 eV": 0.38, "0 to 0.3 eV": 0.68, "0 to 1.5 eV": 0.81}, "shares_at_the_fermi_level_percent": {"Ir 5d": 42, "Zr 4d": 39, "the rest": 19}, "states_at_the_fermi_level_per_eV_per_atom_of_its_element": {"Zr 4d": 0.61, "Ir 5d": 0.43}}, "ground_state": {"method": "r²SCAN", "program": "our DFT code", "energy_above_hull_meV_per_atom": 84, "magnetic_order": "none"}, "notes_on_the_results": {"notes": ["Within 1.5 eV of the Fermi level the density of states, per eV and atom and averaged over about 0.1 eV, is highest (1.13) at +1.20 eV. Within 1.5 eV of the Fermi level it is lowest (0.18) at −0.80 eV.", "The remaining notes are on the crystal's structure and ground state.", "Started from a learned potential's guess instead, DFT relaxes the crystal into another form, with space group P4/mmm and 17.00 Å³ per atom, which is 22 meV per atom lower, and which the energy above the hull doesn't count."]}, "run_times": {"this_property": ["Our DFT code, r²SCAN single point with density of states (6 atoms, 484 k-points, 3,087-point k-mesh for the density of states): 29 s on 4 vCPUs (AMD EPYC)."]}}